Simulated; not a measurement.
{"formula": "Y3Au2Sn4", "space_group": "C2/m", "property": "plasma frequency and Fermi velocity", "method": {"name": "r²SCAN", "program": "The DFT code and BoltzTraP2 26.3.1", "known_error": "In our tests on 28 metals, its plasma frequencies missed the measured ones by 13% in the median and were mostly too high, most of all in the magnets Fe and FeSn, at 1.7 and 2.6 times the measured."}, "notes": ["BoltzTraP2 interpolated the bands from 1990 irreducible k-points. The sums over the Fermi surface are at 300 K, without spin–orbit coupling. The plasma frequency is Drude's, unscreened. All electrons are taken to have one mean free path λ, which isn't calculated. Correlations that make electrons heavier are left out."], "caution": "The crystal's structure or ground state is in some doubt; see the notes after the results.", "values": {"plasma_frequency_eV": 3.25, "rms_fermi_velocity_1e5_m_per_s": 5.02, "resistivity_times_mean_free_path_1e-16_ohm_m2": 24.8, "lowest_plasma_frequency_eV": 2.8, "highest_plasma_frequency_eV": 3.5, "resistivity_times_mean_free_path_along_best_axis_1e-16_ohm_m2": 21.3, "resistivity_times_mean_free_path_along_worst_axis_1e-16_ohm_m2": 32.2}, "structure": {"cell": {"a": 11.519, "b": 4.588, "c": 8.942, "beta": 104.34}, "sites": [["Y", "2a", 0, 0, 0], ["Y", "4i", 0.3271, 0, 0.3423], ["Au", "4i", 0.3562, 0, 0.6852], ["Sn", "4i", 0.0347, 0, 0.36], ["Sn", "4i", 0.3101, 0, 0.9651]], "relaxed_in": "r²SCAN", "starting_structure": "a guess, made by putting other elements into a known structure and scaling its cell"}, "ground_state": {"method": "r²SCAN", "program": "dft", "energy_above_hull_meV_per_atom": 170, "magnetic_order": "none"}, "notes_on_the_results": {"notes": ["The plasma frequency is 3.50 eV normal to the ab plane, 3.39 along b and 2.80 along a, with a root mean square of 3.25. On their own k-mesh, these sums have 0.41 states per eV and atom at the Fermi level.", "The resistivity times λ is 21.3 × 10⁻¹⁶ Ω m² at 4° from the normal to the ab plane, 23.2 along b and 32.2 at 4° from a, with a harmonic mean of 24.8.", "The remaining notes are on the crystal's structure and ground state.", "The crystal's relaxation moved far from the starting structure.", "Started from a learned potential's guess instead, DFT relaxes the crystal into another form, with space group C2/m and 25.00 Å³ per atom, which is 12 meV per atom lower, and which the energy above the hull doesn't count."]}, "run_times": {"this_property": ["r²SCAN single point with band energies, 8 runs (9 atoms, 200 k-points): from 12 s (bands at 112 k-points) to 35 s (bands at 995 k-points) on 16 vCPUs (AMD EPYC), summing to 2.9 min.", "BoltzTraP2, band interpolation and Boltzmann transport, 4 runs (9 atoms, 5 bands): from 4 s (112 irreducible k-points) to 18 s (1,990 irreducible k-points) on 4 vCPUs (AMD EPYC), summing to 31 s.", "Together these used 48 vCPU-minutes."]}}